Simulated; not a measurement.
{"formula": "AlSAt", "space_group": "Pca2_1", "property": "Bader charges", "method": {"name": "r²SCAN+rVV10, with Bader's analysis of the density", "program": "our DFT code", "known_error": "In our tests on over 100 crystals, our DFT code's and VASP's mean charges of an element differed by 0.01 e in the median, and by about 0.3 e at most, in perchlorates, where our DFT code's match a calculation with all the electrons."}, "notes": ["A Bader charge is not an oxidation state: in a salt it's usually smaller, and in an alloy it also counts how the atoms share the space.", "Our own script averages the atoms' charges, and gives any maximum of the density on a bond between two like atoms of a non-metal or metalloid to those atoms.", "The values leave out spin–orbit coupling.", "The remaining notes are on the crystal's structure and ground state.", "Nearly all the compounds of At from which the hull is built are copies of like elements' compounds, so a missing competing phase is likelier than usual.", "Spin–orbit coupling, left out unless a result names it, is strong in At. In our r²SCAN tests it raised four astatides' formation energies by 0.2 eV per At atom, lowered KAtF₄'s by as much, and narrowed the astatides' gaps by up to 0.9 eV.", "The gap in r²SCAN+rVV10 is typically 20 to 30% too narrow, by our tests.", "With spin–orbit coupling a gap in r²SCAN+rVV10 is usually too narrow, so it needn't be nearer the real one than the gap without."], "values": {"mean_charges_e": {"Al": 2.27, "S": -1.61, "At": -0.66}, "mean_basin_volumes_Å3": {"Al": 6.0, "S": 33.5, "At": 56.2}}, "structure": {"cell": {"a": 6.563, "b": 9.633, "c": 6.06}, "sites": [["Al", "4a", 0.0888, 0.1084, 0], ["S", "4a", 0.083, 0.0831, 0.3766], ["At", "4a", 0.0246, 0.6485, 0.3786]], "relaxed_in": "r²SCAN+rVV10", "starting_structure": "a guess, made by putting other elements into another crystal's structure, with its cell estimated from like compounds, by learned potentials and a fit to DFT's volumes"}, "ground_state": {"method": "r²SCAN+rVV10", "program": "our DFT code", "energy_above_hull_meV_per_atom": 0, "magnetic_order": "none"}, "run_times": {"this_property": ["Our DFT code, r²SCAN+rVV10 single point with Bader charges (12 atoms, 96 k-points): 55 s on 4 vCPUs (Intel Xeon)."]}}